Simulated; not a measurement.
{"property": "energy of slip along a plane", "host": "Cd", "host_structure": "hcp", "slip": "slip by 1/3[-1 -1 2 3] on (1 1 -2 2)", "series": ["The slip by 1/3[-1 -1 2 3] on (1 1 -2 2) in hcp crystals", "Slip in hcp Cd"], "definition": "It's the generalised stacking-fault energy: the excess over the perfect crystal, for each unit of area, as the crystal above a plane slips on that below. Its highest value is the unstable fault energy, and isn't a dislocation's Peierls barrier. On the straight path the atoms and the cell relax only along the normal. On the free path they also relax sideways, at right angles to the vector. No atom relaxes along the vector, and the plane keeps its smallest cell, so a lower route may exist.", "method": "r²SCAN, with plane waves and PAW, in a leaning periodic cell of 34 atoms with no vacuum, and one slip plane in its 22 Å. The learned potential PET-MAD mapped 187 shifts, up to 2.3 Å to either side of the straight path. Its lowest route gave the free path's starts. The plane waves faded out smoothly about a cutoff of 390 eV, with Gaussian smearing of 0.2 eV, and energies are taken to zero width. It was relaxed on 11×9×3 (generalised) k-points, and its energy is on 16×13×4 (generalised). The DFT code's search for lower electronic states ran on each final structure, on the coarser mesh, and included magnetic ones. PBEsol, RPBE and LDA repeated the highest points as single points on r²SCAN's structures, at 300, 300 and 300 eV. The structures were scaled by 0.988 for PBEsol, 1.035 for RPBE and 0.973 for LDA, which brings the pure host to that functional's own volume. There is no spin–orbit coupling, and no vibration or temperature. Neighbours are listed out to 3.61 Å, or to 1.22 times the nearest one's distance if that is more.", "known_errors": "The energy of slip hasn't been checked against measurements. Cells half as long again moved six curves' tops by 0.3% on average. A search on a wider grid, with about four times the points, found no lower unbroken path for any of 20 curves drawn at random.", "geometry_r2SCAN": {"vector_in_the_printed_cells_ang": [0.0, 6.526, 0.0], "its_length_ang": 6.526, "gap_between_the_atomic_planes_ang": 1.32}, "straight_path": {"highest_energy_mJ_per_m2": {"r2SCAN": 424, "PBEsol": 466, "RPBE": 264, "LDA": 505}, "agreement": "The methods agree on the sign. They span 241, or 58% of their mean size.", "its_share_of_the_vector": 0.73, "steepest_slope_r2SCAN_GPa": 4.89, "curve_r2SCAN": {"share_of_the_vector": [0.062, 0.125, 0.188, 0.25, 0.312, 0.375, 0.438, 0.5, 0.562, 0.625, 0.688, 0.73, 0.75, 0.812, 0.875, 0.938], "energy_mJ_per_m2": [24.8, 80.5, 150, 214, 261, 309, 351, 380, 395, 408, 421, 424, 421, 375, 231, 52.8], "restoring_stress_GPa": [1.02, 1.54, 1.67, 1.35, 1.09, 1.24, 0.94, 0.55, 0.27, 0.28, 0.2, -0.07, -0.35, -2.15, -4.69, -2.93], "expansion_along_the_normal_ang": [0.1, 0.18, 0.23, 0.25, 0.23, 0.19, 0.19, 0.24, 0.32, 0.36, 0.35, 0.34, 0.32, 0.23, 0.08, -0.04], "shortest_distance_across_the_plane_ang": ["Cd–Cd 2.91", "Cd–Cd 2.89", "Cd–Cd 2.88", "Cd–Cd 2.89", "Cd–Cd 2.93", "Cd–Cd 2.76", "Cd–Cd 2.67", "Cd–Cd 2.64", "Cd–Cd 2.65", "Cd–Cd 2.66", "Cd–Cd 2.67", "Cd–Cd 2.70", "Cd–Cd 2.71", "Cd–Cd 2.75", "Cd–Cd 2.82", "Cd–Cd 3.03"]}, "at_the_highest_point_r2SCAN": {"on_the_coarser_mesh_mJ_per_m2": 421, "nearest_inequivalent_atoms": [{"element": "Cd", "height_ang": -4.77, "neighbours_ang": "2 Cd at 2.940, 2 Cd at 2.974, 1 Cd at 2.981, 1 Cd at 3.032, 1 Cd at 3.354, 2 Cd at 3.373, 1 Cd at 3.384, 1 Cd at 3.390, 1 Cd at 3.435", "bader_charge_e": 0.0}, {"element": "Cd", "height_ang": -3.5, "neighbours_ang": "1 Cd at 2.878, 3 Cd at 2.940, 2 Cd at 3.021, 1 Cd at 3.300, 2 Cd at 3.354, 2 Cd at 3.373, 1 Cd at 3.426", "bader_charge_e": 0.0}, {"element": "Cd", "height_ang": -2.05, "neighbours_ang": "2 Cd at 2.869, 2 Cd at 3.021, 1 Cd at 3.032, 1 Cd at 3.131, 1 Cd at 3.292, 2 Cd at 3.373, 1 Cd at 3.426, 1 Cd at 3.435", "bader_charge_e": -0.01}, {"element": "Cd", "height_ang": -0.96, "neighbours_ang": "1 Cd at 2.695, 2 Cd at 2.869, 1 Cd at 2.878, 1 Cd at 3.131, 1 Cd at 3.292, 1 Cd at 3.300, 2 Cd at 3.373", "bader_charge_e": 0.01}], "cell_ang": [[5.13, 0.0, 0.0], [0.0, 6.527, 0.0], [-2.565, -0.134, 22.776]], "atoms_ang": ["Cd 0.855 0.624 0.756", "Cd 1.710 3.887 0.756", "Cd 3.420 6.478 2.076", "Cd 4.275 3.215 2.076", "Cd 0.855 5.806 3.395", "Cd 1.710 2.543 3.395", "Cd 3.420 5.134 4.710", "Cd 4.275 1.871 4.710", "Cd 0.855 4.462 6.056", "Cd 1.710 1.199 6.056", "Cd 3.420 3.790 7.326", "Cd 4.275 0.527 7.326", "Cd 0.855 3.118 8.774", "Cd 1.710 6.381 8.774", "Cd 3.420 2.446 9.870", "Cd -0.855 5.709 9.870", "Cd 0.855 0.012 11.781", "Cd 1.710 3.275 11.781", "Cd 3.420 5.866 12.878", "Cd -0.855 2.603 12.878", "Cd 0.855 5.194 14.326", "Cd 1.710 1.931 14.326", "Cd -1.710 4.522 15.596", "Cd -0.855 1.259 15.596", "Cd 0.855 3.850 16.942", "Cd 1.710 0.587 16.942", "Cd -1.710 3.178 18.256", "Cd -0.855 -0.085 18.256", "Cd 0.855 2.506 19.576", "Cd 1.710 5.769 19.576", "Cd -1.710 1.834 20.896", "Cd -0.855 5.097 20.896", "Cd 0.855 1.162 22.214", "Cd 1.710 4.425 22.214"]}}, "free_path": {"highest_energy_mJ_per_m2": {"r2SCAN": 332, "PBEsol": 337, "RPBE": 187, "LDA": 373}, "agreement": "The methods agree on the sign. They span 186, or 61% of their mean size.", "its_share_of_the_vector": 0.79, "curve_r2SCAN": {"share_of_the_vector": [0.062, 0.125, 0.188, 0.25, 0.312, 0.375, 0.438, 0.5, 0.562, 0.625, 0.688, 0.75, 0.79, 0.812, 0.875, 0.938], "energy_mJ_per_m2": [26.4, 80.5, 145, 203, 257, 264, 160, 101, 118, 175, 251, 318, 332, 323, 214, 51.6], "restoring_stress_GPa": [1.01, 1.5, 1.49, 1.35, 1.16, -1.34, -2.53, -0.33, 0.96, 1.67, 1.88, 1.13, -0.12, -1.12, -3.96, -2.79], "expansion_along_the_normal_ang": [0.1, 0.18, 0.24, 0.26, 0.24, 0.14, 0.0, 0.0, 0.09, 0.18, 0.24, 0.25, 0.23, 0.21, 0.09, -0.03], "move_to_the_side_ang": [-0.01, -0.01, 0.0, 0.0, 0.0, -0.01, 0.0, 0.0, 0.0, 0.0, 0.0, 0.0, 0.0, 0.0, 0.0, 0.0], "shortest_distance_across_the_plane_ang": ["Cd–Cd 2.92", "Cd–Cd 2.89", "Cd–Cd 2.89", "Cd–Cd 2.90", "Cd–Cd 2.93", "Cd–Cd 2.89", "Cd–Cd 2.87", "Cd–Cd 2.84", "Cd–Cd 2.83", "Cd–Cd 2.83", "Cd–Cd 2.85", "Cd–Cd 2.85", "Cd–Cd 2.86", "Cd–Cd 2.86", "Cd–Cd 2.90", "Cd–Cd 3.04"]}, "at_the_highest_point_r2SCAN": {"on_the_coarser_mesh_mJ_per_m2": 330, "nearest_inequivalent_atoms": [{"element": "Cd", "height_ang": -4.73, "neighbours_ang": "1 Cd at 2.944, 1 Cd at 2.953, 1 Cd at 2.964, 1 Cd at 2.970, 1 Cd at 2.975, 1 Cd at 2.988, 1 Cd at 3.359, 3 Cd at 3.372, 1 Cd at 3.377, 1 Cd at 3.393", "bader_charge_e": 0.0}, {"element": "Cd", "height_ang": -3.4, "neighbours_ang": "1 Cd at 2.915, 1 Cd at 2.944, 1 Cd at 2.975, 1 Cd at 2.982, 1 Cd at 2.988, 1 Cd at 3.008, 1 Cd at 3.338, 2 Cd at 3.360, 1 Cd at 3.379, 1 Cd at 3.393, 1 Cd at 3.430", "bader_charge_e": 0.01}, {"element": "Cd", "height_ang": -2.09, "neighbours_ang": "1 Cd at 2.872, 1 Cd at 2.915, 1 Cd at 2.943, 1 Cd at 2.970, 1 Cd at 3.008, 1 Cd at 3.070, 2 Cd at 3.336, 1 Cd at 3.359, 1 Cd at 3.430, 1 Cd at 3.531", "bader_charge_e": -0.02}, {"element": "Cd", "height_ang": -0.75, "neighbours_ang": "1 Cd at 2.859, 1 Cd at 2.872, 1 Cd at 2.943, 1 Cd at 2.982, 1 Cd at 3.070, 2 Cd at 3.296, 1 Cd at 3.337, 1 Cd at 3.530, 1 Cd at 3.586, 1 Cd at 3.601, 1 Cd at 3.607", "bader_charge_e": 0.01}], "cell_ang": [[5.13, 0.0, 0.0], [0.0, 6.527, 0.0], [-2.565, 0.258, 22.666]], "atoms_ang": ["Cd 0.845 0.624 0.699", "Cd 1.722 3.887 0.699", "Cd 3.409 6.478 2.015", "Cd 4.288 3.215 2.016", "Cd 0.844 5.806 3.337", "Cd 1.724 2.543 3.337", "Cd 3.412 5.134 4.654", "Cd 4.287 1.871 4.655", "Cd 0.859 4.462 5.978", "Cd 1.709 1.199 5.979", "Cd 3.450 3.790 7.307", "Cd 4.248 0.527 7.308", "Cd 0.938 3.118 8.626", "Cd 1.629 6.381 8.626", "Cd 3.618 2.446 9.964", "Cd -1.051 5.709 9.965", "Cd 1.058 0.403 11.459", "Cd 1.510 3.666 11.460", "Cd 3.506 6.258 12.798", "Cd -0.939 2.994 12.798", "Cd 0.887 5.586 14.116", "Cd 1.681 2.322 14.116", "Cd -1.705 4.914 15.445", "Cd -0.857 1.650 15.445", "Cd 0.847 4.242 16.769", "Cd 1.721 0.978 16.769", "Cd -1.720 3.569 18.087", "Cd -0.842 0.306 18.086", "Cd 0.845 2.897 19.408", "Cd 1.723 6.161 19.408", "Cd -1.719 2.225 20.725", "Cd -0.843 5.489 20.724", "Cd 0.846 1.553 22.045", "Cd 1.722 4.817 22.045"]}}, "perfect_crystal_r2SCAN": {"space_group": "P6_3/mmc (194)", "unstrained_cell_to_which_the_indices_refer": {"a_ang": 2.962, "b_ang": 2.962, "c_ang": 5.816, "alpha": 90.0, "beta": 90.0, "gamma": 120.0}, "bulk_modulus_at_fixed_shape_and_sites_GPa": 57, "atoms": [{"element": "Cd", "neighbours_ang": "6 Cd at 2.962, 6 Cd at 3.373", "bader_charge_e": 0.0}]}, "run_times": ["r²SCAN relaxation of the perfect crystal, in the DFT code (2 atoms): 18 s on 8 vCPUs (AMD EPYC).", "a search of paths of slip on the learned potential PET-MAD (20 atoms): 38 s on 16 vCPUs (AMD EPYC).", "r²SCAN single points of the perfect crystal, in the DFT code (34 atoms): 22 s on one H100.", "r²SCAN relaxations and single points along a slip, in the DFT code, 18 runs (34 atoms): 587 to 3,318 s each on 16 vCPUs (AMD EPYC 9755, Intel Xeon 6975P-C).", "r²SCAN relaxations and single points along a slip, in the DFT code, 15 runs (34 atoms): 44 to 73 s each on one H100.", "PBEsol search for the perfect crystal's volume, in the DFT code (2 atoms): 16 s on 8 vCPUs (Intel Xeon).", "PBEsol single points on r²SCAN's structures, in the DFT code (34 atoms): 937 s on 16 vCPUs (AMD EPYC 9755).", "RPBE search for the perfect crystal's volume, in the DFT code (2 atoms): 25 s on 8 vCPUs (Intel Xeon).", "RPBE single points on r²SCAN's structures, in the DFT code (34 atoms): 1,750 s on 16 vCPUs (AMD EPYC 9755).", "LDA search for the perfect crystal's volume, in the DFT code (2 atoms): 17 s on 8 vCPUs (Intel Xeon).", "LDA single points on r²SCAN's structures, in the DFT code (34 atoms): 993 s on 16 vCPUs (AMD EPYC 9755)."]}